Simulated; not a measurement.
{"formula": "LaRh2As", "space_group": "Cmcm", "property": "plasma frequency and Fermi velocity", "method": {"name": "r²SCAN", "program": "The DFT code and BoltzTraP2 26.3.1", "known_error": "In our tests on 28 metals, its plasma frequencies missed the measured ones by 13% in the median and were mostly too high, most of all in the magnets Fe and FeSn, at 1.7 and 2.6 times the measured."}, "notes": ["BoltzTraP2 interpolated the bands from 624 irreducible k-points. The sums over the Fermi surface are at 300 K, without spin–orbit coupling. The plasma frequency is Drude's, unscreened. All electrons are taken to have one mean free path λ, which isn't calculated. Correlations that make electrons heavier are left out."], "values": {"plasma_frequency_eV": 3.1, "rms_fermi_velocity_1e5_m_per_s": 4.15, "resistivity_times_mean_free_path_1e-16_ohm_m2": 23.1, "lowest_plasma_frequency_eV": 2.44, "highest_plasma_frequency_eV": 3.94, "resistivity_times_mean_free_path_along_best_axis_1e-16_ohm_m2": 14.9, "resistivity_times_mean_free_path_along_worst_axis_1e-16_ohm_m2": 39.2}, "structure": {"cell": {"a": 4.093, "b": 18.715, "c": 4.057}, "sites": [["La", "4c", 0, 0.0978, 0.25], ["Rh", "4c", 0, 0.4547, 0.25], ["Rh", "4c", 0, 0.7507, 0.25], ["As", "4c", 0, 0.325, 0.25]], "relaxed_in": "r²SCAN", "starting_structure": "a guess, made by putting other elements into another crystal's structure, and relaxing or resizing it with learned potentials"}, "ground_state": {"method": "r²SCAN", "program": "dft", "energy_above_hull_meV_per_atom": 0, "magnetic_order": "none"}, "notes_on_the_results": {"notes": ["The plasma frequency is 3.94 eV along c, 2.70 along a and 2.44 along b, with a root mean square of 3.10. On their own k-mesh, these sums have 0.41 states per eV and atom at the Fermi level.", "The resistivity times λ is 14.9 × 10⁻¹⁶ Ω m² along c, 26.6 along a and 39.2 along b, with a harmonic mean of 23.1."]}, "run_times": {"this_property": ["r²SCAN single point with band energies (8 atoms, 320 k-points, bands at 102 k-points): 30 s on 4 vCPUs (AMD EPYC).", "r²SCAN single point with band energies, 4 runs (8 atoms, 320 k-points): from 9 s (bands at 238 k-points) to 17 s (bands at 624 k-points) on 16 vCPUs (AMD EPYC), summing to 56 s.", "BoltzTraP2, band interpolation and Boltzmann transport, 3 runs (8 atoms, 6 bands): from 3 s (102 irreducible k-points) to 5 s (624 irreducible k-points) on 4 vCPUs (AMD EPYC), summing to 13 s.", "Together these used 18 vCPU-minutes."]}}